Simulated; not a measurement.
{"formula": "Sr2Ti7O16", "space_group": "R-3", "property": "orbital make-up of the electronic states", "method": {"name": "r²SCAN, with Löwdin's projections of the states", "program": "our DFT code", "known_error": "In our tests on 61 crystals, our DFT code and VASP agreed within 0.05 eV on a centre and 1 point on a share nine times in ten, but another choice of orbitals often changes a share by 10 to 60% of itself, and typically moves a centre by 0.1 eV, or by 0.3 for an early metal's d and 0.7 for a metal's p."}, "notes": ["Our DFT code projects the states on free atoms' orbitals, made orthogonal by Löwdin's method, and our own script averages over energy, so counts and shares are approximate.", "A shell's centre is the mean energy of the middle 80% of its filled states, over all its element's atoms, and its marks are the means around their 10% and 90% points. Its count includes its share of the bonds, so a formally empty shell has one too.", "What a shell has below the lowest energy that is counted, as in the 2s bands of N, O and F, is left out, so its count can be short.", "Energies are from the valence-band top, and states are counted down to −12 eV. A shell may have gaps between its marks, so its centre is a mean and needn't be a level. Weight in a distant band can pull a mark far out, and the centre too.", "The shares of the highest filled and the lowest empty state are means over any states that are degenerate with them. Those within 0.3 eV can differ, since a flatter band nearby can outweigh that state.", "The rest of the states lies in shells that aren't named, such as most elements' outer s, or in no orbital, as between the atoms. Most metals' empty p shells aren't projected on, so their neighbours' counts and shares take in part of that weight.", "The empty d shell of Sr is projected on for the shares, and not for the counts.", "The d shell of Sr is wide enough to take in part of the neighbours' states, so its weight in the filled states can be too high.", "The remaining notes are on the crystal's structure and ground state.", "The gap in r²SCAN is typically 20 to 30% too narrow, by our tests."], "structure": {"cell": {"a": 6.094, "c": 25.025}, "sites": [["Sr", "6c", 0, 0, 0.3333], ["Ti", "3a", 0, 0, 0], ["Ti", "18f", 0.0007, 0.3731, 0.8831], ["O", "6c", 0, 0, 0.2323], ["O", "6c", 0, 0, 0.4322], ["O", "18f", 0.0059, 0.2699, 0.9551], ["O", "18f", 0.0171, 0.2837, 0.1373]], "relaxed_in": "r²SCAN", "starting_structure": "a guess, made by putting other elements into a known structure and scaling its cell"}, "values": {"filled_shells": {"Ti 3d": {"electrons_per_atom": 1.9, "centre_eV": -3.06, "lower_mark_eV": -4.7, "upper_mark_eV": -1.0}, "O 2p": {"electrons_per_atom": 4.9, "centre_eV": -2.31, "lower_mark_eV": -4.5, "upper_mark_eV": -0.6}}, "shares_within_0.3_eV_of_the_valence_band_top_percent": {"O 2p": 94, "Ti 3d": 4, "Sr 4d": 1, "the rest": 2}, "shares_within_0.3_eV_of_the_conduction_band_bottom_percent": {"Ti 3d": 90, "O 2p": 6, "Sr 4d": 1, "the rest": 2}, "shares_of_the_highest_filled_state_percent": {"O 2p": 96, "Ti 3d": 2, "the rest": 1}, "shares_of_the_lowest_empty_state_percent": {"Ti 3d": 94, "O 2p": 4, "Sr 4d": 1, "the rest": 1}}, "ground_state": {"method": "r²SCAN", "program": "our DFT code", "energy_above_hull_meV_per_atom": 69, "magnetic_order": "none"}, "run_times": {"this_property": ["Our DFT code, r²SCAN single point with density of states, 2 runs (25 atoms, 5×5×5 k-mesh, 11×11×11 k-mesh for the density of states): 50 to 53 s each on 16 vCPUs (AMD EPYC).", "Of these, the runs added for the analysis of the shells (methods run: r²SCAN) used 14 vCPU-minutes.", "Of these, the runs added for the analysis of the band edges (methods run: r²SCAN) used 13 vCPU-minutes.", "A calculation may also rest on runs that weren't added for it."]}}